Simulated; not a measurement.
{"material": "Pm-3m NdHg(100) on Pbam Bi₂Al₄O₉(010)", "family": "metals on semiconductors and insulators", "design": {"substrate": "Bi2Al4O9", "film": "NdHg", "fit": 1}, "method": "One abrupt interface between two stoichiometric slabs in vacuum, at 0 K, with the film strained to the substrate. Indices are on the axes of each space group's standard setting. Each crystal was relaxed beforehand in r²SCAN+rVV10 in VASP. The learned potential PET-MAD ranked its faces and endings, and with D3 chose the arrangement, and but for magnetic metals and some other magnets set the film's thinning and inner displacements and each slab's far face, which DFT holds as they are. r²SCAN+rVV10 in our DFT code (PAW, 480 eV, dipole correction) relaxed up to 6 Å on each side of the interface, and the same atoms of each slab alone, for up to three pairs of endings. The values are those of the pair with the highest work of separation less the cost of its two cuts, which is the potential's less what the bare slabs gain in DFT. Band edges are those of the unstrained bulk crystals in HSE06, plus any spin–orbit shift from r²SCAN in VASP, lined up by the atoms' potentials in each slab's middle, and followed to the interface along any field there.", "check_against_measurements": {"summary": "The barriers were compared with published measurements on 249 pairs, whatever face was measured and with a pair's two barriers related by its measured gap, and were 0.45 eV off for electrons and 0.53 for holes (root mean square), with the largest misses on wide gaps. Their differences between two substrates under one metal beat predicting none, though for electrons only narrowly without the gaps of over 5 eV, but those between two metals on one substrate didn't: they were 0.44 eV off against 0.38, though 70% of those measured at 0.2 eV or more had the right sign. The works were compared with those of 62 pairs, mostly from liquid drops on ceramics or glass and then raised by 28% (the median by which the solid metals' calculated surface energies exceed their liquids' measured surface tensions), and were 0.76 J/m² too high on average, most of all on nitrides, SiC and diamond, and their differences were worse than predicting none (1.04 against 0.54 J/m²). The dipole is unchecked. Where two metals' barriers were calculated to differ by 0.65 eV or more, the measured difference was typically a third of that, so a ranking of metals is the calculation's, and may not hold in real contacts. The 25 electron barriers that were calculated at 0.6 eV or less, with 1.5 eV or more for holes, were 0.5 eV too low on average. About a fifth of the library was added after this comparison: most of its magnets, ordered alloys and semimetals, every crystal of over 24 atoms, and those with Pr, Nd or a noble gas. Eleven electron barriers with those metals, seven of them Cr's, were then 0.77 eV off, or 0.43 without Cr on BN, which was 2.2 eV too low. Three more were stopped unfinished.", "properties": {"electron barrier": {"bar": "missed, with an error in a change of substrate of 0.63 eV, against a bar of 0.40 and 1.31 for predicting no change", "least_change_taken_as_resolved": "0.65 eV"}, "hole barrier": {"bar": "missed, with an error in a change of substrate of 0.80 eV, against a bar of 0.40 and 1.71 for predicting no change", "least_change_taken_as_resolved": "0.8 eV"}}, "failed": {"a barrier's change between two metals on one substrate": "an error of 0.44 eV, against a bar of 0.40 and 0.38 for predicting no change", "work of separation": "an error in a change of 1.04 J/m², against a bar of 0.45 and 0.54 for predicting no change"}}, "known_limit": "Against measurements of liquid metals on crystals with a gap, this method's works of separation did worse than predicting no change. They are those of ideal, clean faces, and can be many times the measured ones, above all on diamond, SiC and nitrides.", "warnings": ["The 4f electrons of Nd are held in the core, as for a trivalent atom, by pslibrary's PAW files with an added f projector that was set by agreement with VASP.", "Only those faces of Bi₂Al₄O₉ that have small cells were tried, so it may have one of lower energy.", "Nothing tests how far the two crystals would react in time, or whether this interface could be grown. Other faces, endings or oxygen contents can give very different values."], "caution": "Some of these results are doubtful; see the notes after them.", "substrate": {"formula": "Bi2Al4O9", "space_group": "Pbam", "lattice_lengths_A": [7.695, 8.102, 5.677], "face": "(010)", "cells_in_the_ending": 1, "outer_planes_before_relaxing": "Bi, O₂ at 0.3 Å, Al at 1.4 Å, O₂ at 2.1 Å", "on_the_relaxed_bare_face": "each element's outermost atom lies at a depth of 0.0 Å for Bi, 0.3 Å for O and 1.5 Å for Al", "hse06_gap_eV": 3.86, "r2scan_rvv10_gap_without_spin_orbit_coupling_eV": 3.17, "spin_orbit_coupling_included": true, "bare_ionisation_energy_eV": 6.43, "bare_electron_affinity_eV": 2.57}, "film": {"formula": "NdHg", "space_group": "Pm-3m", "lattice_lengths_A": [3.8, 3.8, 3.8], "face": "(100)", "cells_in_the_ending": 1, "outer_planes_before_relaxing": "Nd, Hg at 1.9 Å", "on_the_relaxed_bare_face": "each element's outermost atom lies at a depth of 0.0 Å for Nd and 1.6 Å for Hg", "note": "The lattice lengths are the unstrained crystal's, and the bare levels the strained film's.", "bare_work_function_eV": 3.18}, "fit": "6 cells of NdHg(100) on 2 of Bi₂Al₄O₉(010), with [010] along [100], in 87.4 Å² and 198 atoms; the film is strained by +1.2% and −0.4% in the plane and −0.8% along its normal", "values": {"electron_barrier_eV": 0.04, "hole_barrier_eV": 3.82, "work_of_separation_J_per_m2": 3.3, "shortest_distance_across_A": 2.21, "interface_dipole_eV": 0.57}, "standard_errors": {"electron_barrier_eV": 0.2, "hole_barrier_eV": 0.2, "interface_dipole_eV": 0.2}, "definitions": {"electron_barrier_eV": "The substrate's conduction edge less the Fermi level.", "hole_barrier_eV": "The Fermi level less the substrate's valence edge.", "work_of_separation_J_per_m2": "The energy to part the interface into two relaxed slabs, with the film still strained.", "shortest_distance_across_A": "The shortest distance between an atom of the substrate and one of the film.", "interface_dipole_eV": "How far joining raises the film's levels against the substrate's, from where a common vacuum level puts them.", "standard_errors": "Rough allowances for tied endings, a field in a slab, charge in r²SCAN's bands or a semimetal's gap on the k-mesh. They aren't statistical, and leave out the method's own error."}, "search": ["the learned potential PET-MAD, with D3's dispersion, relaxed 32 placings of 2 pairs of endings, and has a work of separation of 3.58 J/m² for this one", "Bi₂Al₄O₉ ends, before relaxing and in one cell of its face, in Bi, O₂ at 0.3 Å, Al at 1.4 Å, O₂ at 2.1 Å", "NdHg ends, before relaxing and in one cell of its face, in Nd, Hg at 1.9 Å", "the potential has no spin, and was given La in place of Nd"], "other_endings": [], "bonding": "shortest distance across 2.21 Å (Nd–O, the film's atom first); contacts within 1.17 times their covalent radii and 0.7 Å of both atoms' shortest: Nd–O 16.0 per nm² at 2.21–2.81 Å, Nd–Al 2.3 per nm² at 2.96–3.01 Å, Hg–Bi 2.3 per nm² at 3.04–3.22 Å, Nd–Bi 1.1 per nm² at 3.13 Å", "structure": {"cell_A": [[0.0, 7.695, 0.0], [-11.353, 0.0, 0.0], [0.0, 0.0, 50.4]], "symbols": "Bi O O Al O O Al Al O O O Al Bi O O O O Bi Al O O Al Al O O O Al Bi O O O O Bi Al O O Al Al O O O Al Bi O O O O Bi Al O O Al Al O O O Al Bi O O O O Bi Al O O Al Al O O O Al O O Bi Bi O O Al O O Al Al O O O Al Bi O O O O Bi Al O O Al Al O O O Al Bi O O O O Bi Al O O Al Al O O O Al Bi O O O O Bi Al O O Al Al O O O Al Bi O O O O Bi Al O O Al Al O O O Al O O Bi Hg Nd Hg Nd Hg Nd Hg Nd Hg Nd Hg Nd Hg Nd Hg Nd Hg Nd Hg Nd Hg Nd Hg Nd Hg Nd Hg Nd Hg Nd Hg Nd Hg Nd Hg Nd Hg Nd Hg Nd Hg Nd Hg Nd Hg Nd Hg Nd", "substrate_atoms": 150, "positions_from_the_learned_potential_A": [[-5.78, 1.95, 6.95], [-4.01, 2.85, 7.2], [-1.24, 3.17, 8.12], [-2.86, 2.62, 8.48], [-2.79, 0.83, 8.77], [-5.61, 0.73, 8.71], [-1.41, 7.64, 9.64], [-4.19, 7.62, 9.63], [-3.33, 3.44, 9.95], [-5.65, 6.53, 10.1], [-2.81, 6.43, 10.01], [-2.91, 4.88, 10.85], [-5.55, 2.69, 10.84], [-4.23, 0.92, 11.19], [-1.41, 0.93, 11.18], [-1.45, 4.78, 11.88], [-4.29, 4.86, 11.97], [-5.74, 6.42, 12.24], [-2.81, 1.15, 12.26], [-2.85, 2.78, 12.89], [-5.68, 2.75, 13.02], [-4.2, 3.85, 13.58], [-1.48, 3.85, 13.58], [-2.84, 0.0, 13.58], [-5.68, 4.95, 14.13], [-2.84, 4.91, 14.28], [-2.84, 6.55, 14.89], [-5.68, 1.28, 14.92], [-4.26, 2.87, 15.25], [-1.42, 2.87, 15.25], [-1.42, 6.72, 15.96], [-4.26, 6.72, 15.96], [-5.68, 5.13, 16.29], [-2.84, 2.7, 16.32], [-2.84, 1.06, 16.92], [-5.68, 1.1, 17.08], [-1.48, 0.0, 17.63], [-4.2, 0.0, 17.63], [-2.84, 3.85, 17.63], [-5.68, 6.59, 18.18], [-2.84, 6.64, 18.34], [-2.84, 4.99, 18.94], [-5.68, 2.56, 18.97], [-4.26, 0.97, 19.3], [-1.42, 0.97, 19.3], [-1.42, 4.82, 20.01], [-4.26, 4.82, 20.01], [-5.68, 6.41, 20.34], [-2.84, 1.14, 20.37], [-2.84, 2.79, 20.97], [-5.68, 2.75, 21.13], [-4.2, 3.85, 21.68], [-1.48, 3.85, 21.68], [-2.84, 0.0, 21.68], [-5.67, 4.93, 22.3], [-2.84, 4.89, 22.38], [-2.84, 6.53, 22.95], [-5.75, 1.29, 22.97], [-4.27, 2.79, 23.32], [-1.41, 2.74, 23.27], [-1.47, 6.77, 24.08], [-4.21, 6.76, 24.08], [-5.71, 5.08, 24.43], [-2.82, 2.74, 24.3], [-2.84, 1.33, 25.48], [-5.69, 1.16, 25.19], [-1.39, 0.03, 25.62], [-4.3, 0.03, 25.62], [-2.69, 4.25, 25.08], [-5.66, 6.72, 26.39], [-2.86, 6.87, 26.6], [-2.84, 5.1, 26.54], [-1.58, 4.37, 27.53], [-4.16, 4.35, 27.42], [-6.06, 1.49, 28.66], [-0.1, 1.95, 6.95], [-9.68, 2.85, 7.2], [-6.92, 3.17, 8.12], [-8.54, 2.62, 8.48], [-8.47, 0.83, 8.77], [-11.28, 0.73, 8.71], [-7.09, 7.64, 9.64], [-9.86, 7.62, 9.63], [-9.0, 3.44, 9.95], [-11.33, 6.53, 10.1], [-8.49, 6.43, 10.01], [-8.59, 4.88, 10.85], [-11.23, 2.69, 10.84], [-9.91, 0.92, 11.19], [-7.08, 0.93, 11.18], [-7.12, 4.78, 11.88], [-9.97, 4.86, 11.97], [-0.06, 6.42, 12.24], [-8.49, 1.15, 12.26], [-8.52, 2.78, 12.89], [0.0, 2.75, 13.02], [-9.88, 3.85, 13.58], [-7.15, 3.85, 13.58], [-8.51, 0.0, 13.58], [0.0, 4.95, 14.13], [-8.51, 4.91, 14.28], [-8.51, 6.55, 14.89], [0.0, 1.28, 14.92], [-9.93, 2.87, 15.25], [-7.1, 2.87, 15.25], [-7.1, 6.72, 15.96], [-9.93, 6.72, 15.96], [0.0, 5.13, 16.29], [-8.51, 2.7, 16.32], [-8.51, 1.06, 16.92], [0.0, 1.1, 17.08], [-7.15, 0.0, 17.63], [-9.88, 0.0, 17.63], [-8.51, 3.85, 17.63], [0.0, 6.59, 18.18], [-8.51, 6.64, 18.34], [-8.51, 4.99, 18.94], [0.0, 2.56, 18.97], [-9.93, 0.97, 19.3], [-7.1, 0.97, 19.3], [-7.1, 4.82, 20.01], [-9.93, 4.82, 20.01], [0.0, 6.41, 20.34], [-8.51, 1.14, 20.37], [-8.51, 2.79, 20.97], [0.0, 2.75, 21.13], [-9.88, 3.85, 21.68], [-7.15, 3.85, 21.68], [-8.51, 0.0, 21.68], [-0.02, 4.93, 22.31], [-8.52, 4.91, 22.4], [-8.53, 6.54, 22.98], [-11.26, 1.28, 22.97], [-9.93, 2.92, 23.4], [-7.1, 2.91, 23.39], [-7.15, 6.71, 24.13], [-9.9, 6.7, 24.13], [-0.03, 5.06, 24.43], [-8.51, 2.81, 24.49], [-8.52, 1.19, 25.22], [-0.01, 1.15, 25.19], [-7.1, 0.06, 25.67], [-9.95, 0.04, 25.65], [-8.46, 4.13, 25.62], [-0.05, 6.72, 26.42], [-8.54, 6.94, 26.64], [-8.5, 5.19, 26.97], [-7.28, 5.12, 28.27], [-9.75, 5.04, 28.24], [-11.18, 1.5, 29.02], [-2.83, 1.19, 43.45], [-4.73, 6.97, 41.62], [-2.83, 1.21, 39.64], [-4.73, 6.97, 37.63], [-2.84, 1.2, 35.74], [-4.39, 7.1, 33.22], [-2.27, 0.55, 30.94], [-5.2, 5.9, 28.63], [-10.4, 1.19, 43.45], [-0.94, 6.97, 41.62], [-10.4, 1.21, 39.64], [-0.95, 6.97, 37.63], [-10.41, 1.2, 35.74], [-0.96, 6.87, 33.77], [-10.24, 0.88, 31.84], [-0.44, 5.86, 28.67], [-6.62, 1.19, 43.45], [-8.51, 6.97, 41.62], [-6.62, 1.21, 39.64], [-8.52, 6.97, 37.63], [-6.62, 1.2, 35.74], [-8.43, 6.93, 33.84], [-6.91, 0.88, 31.7], [-8.55, 7.16, 29.35], [-2.83, 5.04, 43.45], [-4.73, 3.12, 41.62], [-2.83, 5.05, 39.64], [-4.73, 3.13, 37.63], [-2.84, 5.05, 35.74], [-4.78, 3.23, 34.02], [-2.51, 5.18, 31.3], [-4.55, 2.84, 31.15], [-10.4, 5.04, 43.45], [-0.94, 3.12, 41.62], [-10.4, 5.05, 39.64], [-0.95, 3.13, 37.63], [-10.41, 5.05, 35.74], [-1.07, 2.95, 33.21], [-10.34, 5.19, 31.84], [-2.8, 2.47, 27.89], [-6.62, 5.04, 43.45], [-8.51, 3.12, 41.62], [-6.62, 5.05, 39.64], [-8.52, 3.13, 37.63], [-6.62, 5.05, 35.74], [-8.56, 3.05, 33.64], [-6.65, 5.21, 31.79], [-8.53, 3.47, 29.61]], "relaxed_positions_A": [[-5.78, 1.95, 6.95], [-4.01, 2.85, 7.2], [-1.24, 3.17, 8.12], [-2.86, 2.62, 8.48], [-2.79, 0.83, 8.77], [-5.61, 0.73, 8.71], [-1.41, 7.64, 9.64], [-4.19, 7.62, 9.63], [-3.33, 3.44, 9.95], [-5.65, 6.53, 10.1], [-2.81, 6.43, 10.01], [-2.91, 4.88, 10.85], [-5.55, 2.69, 10.84], [-4.23, 0.92, 11.19], [-1.41, 0.93, 11.18], [-1.45, 4.78, 11.88], [-4.29, 4.86, 11.97], [-5.74, 6.42, 12.24], [-2.81, 1.15, 12.26], [-2.85, 2.78, 12.89], [-5.68, 2.75, 13.02], [-4.2, 3.85, 13.58], [-1.48, 3.85, 13.58], [-2.84, 0.0, 13.58], [-5.68, 4.95, 14.13], [-2.84, 4.91, 14.28], [-2.84, 6.55, 14.89], [-5.68, 1.28, 14.92], [-4.26, 2.87, 15.25], [-1.42, 2.87, 15.25], [-1.42, 6.72, 15.96], [-4.26, 6.72, 15.96], [-5.68, 5.13, 16.29], [-2.84, 2.7, 16.32], [-2.84, 1.06, 16.92], [-5.68, 1.1, 17.08], [-1.48, 0.0, 17.63], [-4.2, 0.0, 17.63], [-2.84, 3.85, 17.63], [-5.68, 6.59, 18.18], [-2.84, 6.64, 18.34], [-2.84, 4.99, 18.94], [-5.68, 2.56, 18.97], [-4.26, 0.97, 19.3], [-1.42, 0.97, 19.3], [-1.42, 4.82, 20.01], [-4.26, 4.82, 20.01], [-5.68, 6.41, 20.34], [-2.84, 1.14, 20.37], [-2.84, 2.79, 20.97], [-5.68, 2.75, 21.13], [-4.2, 3.85, 21.68], [-1.48, 3.85, 21.68], [-2.84, 0.0, 21.68], [-5.67, 4.96, 22.28], [-2.84, 4.91, 22.35], [-2.84, 6.53, 22.97], [-5.73, 1.29, 23.02], [-4.25, 2.79, 23.31], [-1.42, 2.76, 23.28], [-1.46, 6.82, 24.07], [-4.22, 6.8, 24.07], [-5.68, 5.13, 24.47], [-2.82, 2.77, 24.33], [-2.83, 1.35, 25.48], [-5.68, 1.16, 25.19], [-1.4, 0.04, 25.67], [-4.28, 0.05, 25.65], [-2.7, 4.34, 25.03], [-5.66, 6.67, 26.33], [-2.86, 6.86, 26.56], [-2.81, 5.08, 26.56], [-1.51, 4.37, 27.48], [-4.14, 4.34, 27.41], [-6.12, 1.49, 28.45], [-0.1, 1.95, 6.95], [-9.68, 2.85, 7.2], [-6.92, 3.17, 8.12], [-8.54, 2.62, 8.48], [-8.47, 0.83, 8.77], [-11.28, 0.73, 8.71], [-7.09, 7.64, 9.64], [-9.86, 7.62, 9.63], [-9.0, 3.44, 9.95], [-11.33, 6.53, 10.1], [-8.49, 6.43, 10.01], [-8.59, 4.88, 10.85], [-11.23, 2.69, 10.84], [-9.91, 0.92, 11.19], [-7.08, 0.93, 11.18], [-7.12, 4.78, 11.88], [-9.97, 4.86, 11.97], [-0.06, 6.42, 12.24], [-8.49, 1.15, 12.26], [-8.52, 2.78, 12.89], [0.0, 2.75, 13.02], [-9.88, 3.85, 13.58], [-7.15, 3.85, 13.58], [-8.51, 0.0, 13.58], [0.0, 4.95, 14.13], [-8.51, 4.91, 14.28], [-8.51, 6.55, 14.89], [0.0, 1.28, 14.92], [-9.93, 2.87, 15.25], [-7.1, 2.87, 15.25], [-7.1, 6.72, 15.96], [-9.93, 6.72, 15.96], [0.0, 5.13, 16.29], [-8.51, 2.7, 16.32], [-8.51, 1.06, 16.92], [0.0, 1.1, 17.08], [-7.15, 0.0, 17.63], [-9.88, 0.0, 17.63], [-8.51, 3.85, 17.63], [0.0, 6.59, 18.18], [-8.51, 6.64, 18.34], [-8.51, 4.99, 18.94], [0.0, 2.56, 18.97], [-9.93, 0.97, 19.3], [-7.1, 0.97, 19.3], [-7.1, 4.82, 20.01], [-9.93, 4.82, 20.01], [0.0, 6.41, 20.34], [-8.51, 1.14, 20.37], [-8.51, 2.79, 20.97], [0.0, 2.75, 21.13], [-9.88, 3.85, 21.68], [-7.15, 3.85, 21.68], [-8.51, 0.0, 21.68], [-0.02, 4.95, 22.29], [-8.52, 4.92, 22.37], [-8.53, 6.54, 23.0], [-11.27, 1.29, 23.04], [-9.92, 2.91, 23.38], [-7.11, 2.9, 23.37], [-7.14, 6.73, 24.12], [-9.91, 6.72, 24.12], [-0.06, 5.11, 24.47], [-8.51, 2.8, 24.48], [-8.53, 1.19, 25.21], [0.0, 1.17, 25.22], [-7.1, 0.06, 25.7], [-9.95, 0.03, 25.69], [-8.46, 4.14, 25.6], [-0.04, 6.69, 26.39], [-8.53, 6.91, 26.62], [-8.5, 5.17, 26.97], [-7.28, 5.13, 28.28], [-9.75, 5.05, 28.24], [-11.11, 1.43, 28.86], [-2.73, 1.2, 43.02], [-4.62, 6.97, 41.19], [-2.72, 1.21, 39.21], [-4.62, 6.98, 37.2], [-2.73, 1.21, 35.31], [-4.45, 7.13, 33.04], [-2.45, 0.53, 30.76], [-5.19, 5.9, 28.6], [-10.29, 1.2, 43.02], [-0.84, 6.97, 41.19], [-10.29, 1.21, 39.21], [-0.84, 6.98, 37.2], [-10.3, 1.21, 35.31], [-0.84, 6.8, 33.42], [-10.14, 0.84, 31.68], [-0.45, 5.82, 28.76], [-6.51, 1.2, 43.02], [-8.4, 6.97, 41.19], [-6.51, 1.21, 39.21], [-8.41, 6.98, 37.2], [-6.52, 1.21, 35.31], [-8.34, 6.93, 33.6], [-6.9, 0.89, 31.52], [-8.5, 7.09, 29.28], [-2.73, 5.05, 43.02], [-4.62, 3.13, 41.19], [-2.72, 5.06, 39.21], [-4.62, 3.13, 37.2], [-2.73, 5.06, 35.31], [-4.67, 3.29, 33.72], [-2.76, 5.24, 31.09], [-4.59, 2.8, 30.85], [-10.29, 5.05, 43.02], [-0.84, 3.13, 41.19], [-10.29, 5.06, 39.21], [-0.84, 3.13, 37.2], [-10.3, 5.06, 35.31], [-1.02, 2.94, 32.33], [-10.16, 5.2, 31.69], [-2.74, 2.52, 28.03], [-6.51, 5.05, 43.02], [-8.4, 3.13, 41.19], [-6.51, 5.06, 39.21], [-8.41, 3.13, 37.2], [-6.52, 5.06, 35.31], [-8.53, 3.08, 33.39], [-6.6, 5.16, 31.65], [-8.57, 3.43, 29.55]], "largest_force_eV_per_A": 0.065}, "notes_on_the_results": {"warnings": ["The Fermi level has reached r²SCAN's own conduction band, whose carriers hold it back, so the barriers are less sure. The edges are read just behind the relaxed atoms.", "The joined cell has rearranged, moving an atom of Bi in Bi₂Al₄O₉ by 2.8 Å and an atom of Nd in NdHg by 2.6 Å, and another search could end elsewhere.", "The crystals have begun to react or mix, and the values include that. These atoms have lost at least half of their shortest bonds to their own crystal, and are bonded to the other: 1 Bi of Bi₂Al₄O₉ (from O to Nd) and 1 Bi of Bi₂Al₄O₉ (from O to Hg).", "In the joined cell, through much of the slab of NdHg, some distances between neighbours have changed by about 0.6 Å beyond any strain, so it may no longer have the structure that is named."]}, "run_times": ["structure search with the learned potential PET-MAD and D3 (198 atoms): 621 s on 16 vCPUs (AMD EPYC).", "r²SCAN+rVV10 potentials and edges of a bulk crystal in our DFT code (30 atoms): 7 s on 16 vCPUs (AMD EPYC).", "HSE06 band edges of a bulk crystal in our DFT code (30 atoms): 16 s on 60 vCPUs (AMD EPYC).", "r²SCAN+rVV10 relaxation of a slab in our DFT code, 2 runs (150 to 198 atoms): 81 to 722 s each on 16 vCPUs (AMD EPYC).", "r²SCAN+rVV10 single point of a slab in our DFT code (198 atoms): 245 s on 60 vCPUs (Intel Xeon).", "r²SCAN+rVV10 single point of a slab in our DFT code (150 atoms): 166 s on 16 vCPUs (AMD EPYC).", "r²SCAN+rVV10 relaxation of a slab in our DFT code (48 atoms): 430 s on 16 vCPUs (AMD EPYC).", "r²SCAN+rVV10 single point of a slab in our DFT code (48 atoms): 219 s on 16 vCPUs (AMD EPYC)."]}